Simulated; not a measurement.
{"formula": "PaAt4", "space_group": "C2/m", "property": "effective masses", "method": {"name": "r²SCAN+rVV10 without spin–orbit coupling or phonons, as the bare bands' conductivity masses, averaged over each edge's carriers at 300 K", "program": "The DFT code and BoltzTraP2 26.3.1"}, "notes": ["The layers lie in the ab plane.", "A carrier's mass is the harmonic mean over directions.", "The distance to the next band is the least at one k-point, among the states within 0.1 eV of the edge.", "The masses are averaged over magnetic domains.", "The moments are held in their order, which a real crystal may have lost at 300 K. Another order, even of nearly the same energy, can halve or double a heavy mass.", "Values are capped at 50 mₑ. A heavier mass is only rough, and the interpolation's noise can make it far too light.", "In reality an actinide's 5f bands are much changed by spin–orbit coupling and by correlation, which are left out, so the figures for any edge that is made of them are only a rough guide.", "The remaining notes are on the crystal's structure and ground state.", "Nearly all the compounds of At from which the hull is built are copies of like elements' compounds, so a missing competing phase is likelier than usual.", "Few compounds of Pa have been made, so a missing competing phase is likelier than usual.", "Spin–orbit coupling, left out unless a result names it, is strong in At. In our r²SCAN tests it raised four astatides' formation energies by 0.2 eV per At atom, lowered KAtF₄'s by as much, and narrowed the astatides' gaps by up to 0.9 eV.", "A partly filled 5f shell has several states in r²SCAN, and a calculation can end in one that is up to 0.1 eV per atom above the lowest, with another gap and another ranking of the magnetic orders.", "With moments on an open 5f shell, the gap in r²SCAN+rVV10 was typically one to two thirds of HSE06's in our tests, both without spin–orbit coupling, which may narrow them.", "With spin–orbit coupling a gap in r²SCAN+rVV10 is usually too narrow, so it needn't be nearer the real one than the gap without.", "r²SCAN+rVV10 can choose the wrong magnetic order, or give one to a crystal that really has none."], "caution": "Some of these results are doubtful; see the notes after them.", "values": {"electron_mass_mₑ": 28, "electron_masses_by_direction_mₑ": {"along a": 16, "along b": 24, "normal to the ab plane": "over 50"}, "electron_mass_within_layers_mₑ": 19, "electron_density_of_states_mass_mₑ": 11, "effective_density_of_conduction_states_at_300_K_per_cm3": 9.1e+20, "distance_to_the_next_conduction_band_of_its_spin_eV": 0.02, "hole_mass_mₑ": 48, "hole_masses_by_direction_mₑ": {"along a": 27, "along b": 41, "normal to the ab plane": "over 50"}, "hole_mass_within_layers_mₑ": 33, "hole_density_of_states_mass_mₑ": 13, "effective_density_of_valence_states_at_300_K_per_cm3": 1.2e+21, "distance_to_the_next_valence_band_of_its_spin_eV": 0.01}, "structure": {"cell": {"a": 12.179, "b": 9.857, "c": 7.907, "beta": 94.89}, "sites": [["Pa", "4i", 0.1968, 0, 0.4421], ["At", "4i", 0.0574, 0, 0.7642], ["At", "4i", 0.3326, 0, 0.1406], ["At", "8j", 0.131, 0.3093, 0.3349]], "relaxed_in": "r²SCAN+rVV10", "starting_structure": "a guess, made by putting other elements into another crystal's structure, with its cell estimated from like compounds, by learned potentials and a fit to DFT's volumes"}, "ground_state": {"method": "r²SCAN+rVV10", "program": "dft", "energy_above_hull_meV_per_atom": 5, "magnetic_order": "antiferromagnetic", "kind_of_order_is_decided_in_this_method": false}, "notes_on_the_results": {"notes": ["Electrons: 16.0 mₑ along a, 23.6 along b and 420 normal to the ab plane, with a harmonic mean of 27.9. Within the layers the mass runs from 16.0 mₑ along a to 23.6 along b, with a harmonic mean of 19.1. Their density-of-states mass, with all bands and valleys, is 11.0 mₑ. At the edge's own wavevector, the next band of its spin lies 0.10 eV higher. Among the states within 0.1 eV of the edge, that vertical distance falls to about 0.02 eV.", "Holes: 27.1 mₑ along a, 41.3 along b and 1100 normal to the ab plane, with a harmonic mean of 48.3. Within the layers the mass runs from 27.1 mₑ along a to 41.3 along b, with a harmonic mean of 32.7. Their density-of-states mass, with all bands and valleys, is 13.3 mₑ. At the edge's own wavevector, the next band of its spin lies 0.10 eV lower. Among the states within 0.1 eV of the edge, that vertical distance falls to about 0.01 eV.", "The gap of these bands, 0.81 eV, is well under HSE06's, 2.60, so their edges may be other states than the real ones, or have other shapes.", "The magnetic cell is twice as large as the crystal's primitive cell. That folds the bands, so the next band can be the same one, brought from another wavevector.", "The remaining notes are on the crystal's structure and ground state.", "The crystal lies 5 meV per atom above another structure of this formula, one built by analogy with a form of ThI₄, in space group P2_1/c.", "The ground state's moments on protactinium are the spins alone, without the orbital moments that spin–orbit coupling brings. The real moments on protactinium, and their order, may be quite different, or they may vanish.", "The magnetic order is undecided, since the lowest states are too close to rank with confidence.", "The gap depends on the order: in r²SCAN+rVV10 and on the same k-points, another state, with a net moment of 1.0 μB per formula unit, has a gap that is 0.07 eV narrower.", "The ground state's band edges weren't searched for again with spin–orbit coupling, so its gap with that may be too wide."], "on_the_method": {"known_error": "We have no test on magnets or on bands as narrow as its electrons' and holes', whose masses depend strongly on the functional, and whose real carriers often hop as small polarons."}}, "run_times": {"this_property": ["r²SCAN+rVV10 single point with band energies, 5 runs (20 atoms, 48 k-points, spin-polarised): from 6.9 min (bands at 1 k-point) to 27 min (bands at 320 k-points) on 16 vCPUs (Intel Xeon), summing to 80 min.", "BoltzTraP2, band interpolation and Boltzmann transport (20 atoms, 16 bands, 81 irreducible k-points): 3 s on 4 vCPUs (AMD EPYC).", "Together these used 21 vCPU-hours."]}}